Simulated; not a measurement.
{"formula": "AcOsH5", "space_group": "Cmcm", "property": "effective masses", "method": {"name": "r²SCAN without spin–orbit coupling or phonons, as the bare bands' conductivity masses, averaged over each edge's carriers at 300 K", "program": "The DFT code and BoltzTraP2 26.3.1", "known_error": "We have no test on the edges of a gap that may lie between d levels, whose masses depend strongly on the functional."}, "notes": ["A carrier's mass is the harmonic mean over directions.", "The distance to the next band is the least at one k-point, among the states within 0.1 eV of the edge.", "Spin–orbit coupling on its heavy atoms can change the masses markedly.", "Coordinates of k are in the reciprocal axes of the conventional cell.", "The remaining notes are on the crystal's structure and ground state.", "The gap in r²SCAN is typically 20 to 30% too narrow, by our tests.", "With spin–orbit coupling a gap in r²SCAN is usually too narrow, so it needn't be nearer the real one than the gap without."], "structure": {"cell": {"a": 5.207, "b": 8.818, "c": 6.591}, "sites": [["Ac", "4c", 0, 0.3393, 0.25], ["Os", "4a", 0, 0, 0], ["H", "4c", 0, 0.9126, 0.25], ["H", "16h", 0.2409, 0.12, 0.0668]], "relaxed_in": "r²SCAN", "starting_structure": "a guess, made by putting other elements into another crystal's structure, and relaxing or resizing it with learned potentials"}, "values": {"electron_mass_mₑ": 0.81, "electron_masses_by_direction_mₑ": {"along c": 0.33, "along a": 2.9, "along b": 3.2}, "electron_density_of_states_mass_mₑ": 3.2, "effective_density_of_conduction_states_at_300_K_per_cm3": 1.5e+20, "conduction_bottom_at": "near k = (0, 0.11, 0.23)", "distance_to_the_next_conduction_band_eV": 1.01, "hole_mass_mₑ": 2.0, "hole_masses_by_direction_mₑ": {"along c": 0.82, "along a": 4.8, "along b": 16}, "hole_density_of_states_mass_mₑ": 8.2, "effective_density_of_valence_states_at_300_K_per_cm3": 5.9e+20, "valence_top_at": "near k = (0, 0.11, 0.23)", "distance_to_the_next_valence_band_eV": 0.0}, "ground_state": {"method": "r²SCAN", "program": "dft", "energy_above_hull_meV_per_atom": 0, "magnetic_order": "none"}, "run_times": {"this_property": ["r²SCAN single point with band energies, 2 runs (14 atoms, 60 k-points): 8 s (bands at 2 k-points) and 13 s (bands at 69 k-points) on 4 vCPUs (Intel Xeon).", "r²SCAN single point with band energies, 5 runs (14 atoms, 60 k-points): from 8 s (bands at 251 k-points) to 14 s (bands at 320 k-points) on 16 vCPUs (AMD EPYC), summing to 52 s.", "BoltzTraP2, band interpolation and Boltzmann transport (14 atoms, 4 bands, 831 irreducible k-points): 30 s on 4 vCPUs (AMD EPYC).", "Together these used 17 vCPU-minutes."]}}